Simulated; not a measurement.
{"material": "Pnnm RuAs₂(010) on P6₃/mmc AgCoO₂(10-14)", "family": "junctions of semiconductors and insulators", "design": {"substrate": "AgCoO2", "film": "RuAs2", "fit": 1}, "method": "One abrupt interface between two stoichiometric slabs in vacuum, at 0 K, with the film strained to the substrate. Indices are on the axes of each space group's standard setting. Each crystal was relaxed beforehand in r²SCAN+rVV10 in VASP. The learned potential PET-MAD ranked its faces and endings, and with D3 chose the arrangement, and but for magnetic metals and some other magnets set the film's thinning and inner displacements and each slab's far face, which DFT holds as they are. r²SCAN+rVV10 in our DFT code (PAW, 480 eV, dipole correction) relaxed up to 6 Å on each side of the interface, and the same atoms of each slab alone, for up to three pairs of endings. The values are those of the pair with the highest work of separation less the cost of its two cuts, which is the potential's less what the bare slabs gain in DFT. Band edges are those of the unstrained bulk crystals in HSE06, plus any spin–orbit shift from r²SCAN in VASP, lined up by the atoms' potentials in each slab's middle, and followed to the interface along any field there.", "check_against_measurements": {"summary": "The valence offsets were compared with published measurements on 103 pairs, whatever face was measured, and the conduction offsets on 40, many of them derived from measured gaps. They were 0.91 and 0.93 eV off (root mean square). Half of the valence offsets were within 0.38 eV, but 19 missed by over 1 eV, and the worst by 3.9 eV. Sorted afterwards, those with a face that is said to be made neutral by a partly filled plane, or with a warning of a field, did no better than predicting no change, and those with a gap of over 6 eV were about 1.2 eV off. The work and the dipole are unchecked. About a fifth of the library was added after this comparison: most of its magnets, ordered alloys and semimetals, every crystal of over 24 atoms, and those with Pr, Nd or a noble gas.", "properties": {"valence offset": {"bar": "missed, with a mean error in a change of 0.92 eV, against a bar of 0.35 and 1.76 for predicting no change", "least_change_taken_as_resolved": "0.95 eV"}, "conduction offset": {"bar": "missed, with a mean error in a change of 0.70 eV, against a bar of 0.35 and 1.42 for predicting no change", "least_change_taken_as_resolved": "0.95 eV"}}}, "warnings": ["Nothing tests how far the two crystals would react in time, or whether this interface could be grown. Other faces, endings or oxygen contents can give very different values."], "caution": "Some of these results are doubtful; see the notes after them.", "substrate": {"formula": "AgCoO2", "space_group": "P6_3/mmc", "lattice_lengths_A": [2.853, 2.853, 12.242], "face": "(10-14)", "cells_in_the_ending": 1, "outer_planes_before_relaxing": "O, Ag at 0.6 Å, Co₂O₂ at 1.2 Å, AgO at 1.9 Å", "on_the_relaxed_bare_face": "each element's outermost atom lies at a depth of 0.0 Å for O, 0.4 Å for Ag and 1.1 Å for Co", "hse06_gap_eV": 2.8, "r2scan_rvv10_gap_without_spin_orbit_coupling_eV": 1.12, "spin_orbit_coupling_included": true, "bare_ionisation_energy_eV": 6.93, "bare_electron_affinity_eV": 4.13}, "film": {"formula": "RuAs2", "space_group": "Pnnm", "lattice_lengths_A": [5.427, 6.193, 2.992], "face": "(010)", "cells_in_the_ending": 1, "outer_planes_before_relaxing": "As, Ru at 0.8 Å, As at 1.7 Å", "on_the_relaxed_bare_face": "each element's outermost atom lies at a depth of 0.0 Å for As and 1.1 Å for Ru", "note": "The lattice lengths are the unstrained crystal's, and the bare levels the strained film's.", "hse06_gap_eV": 1.0, "r2scan_rvv10_gap_without_spin_orbit_coupling_eV": 0.62, "spin_orbit_coupling_included": true, "bare_ionisation_energy_eV": 5.83, "bare_electron_affinity_eV": 4.83}, "fit": "3 cells of RuAs₂(010) on 1 of AgCoO₂(10-14), with [001] along [1-210], in 44.9 Å² and 168 atoms; the film is strained by −3.4% and −4.6% in the plane and +1.4% along its normal", "values": {"valence_offset_eV": 0.33, "conduction_offset_eV": -1.47, "work_of_separation_J_per_m2": 1.98, "shortest_distance_across_A": 2.06, "interface_dipole_eV": -0.77, "alignment": "straddling (type I), with the lower conduction edge in RuAs₂ and the higher valence edge in RuAs₂"}, "standard_errors": {}, "definitions": {"valence_offset_eV": "The film's valence edge less the substrate's.", "conduction_offset_eV": "The film's conduction edge less the substrate's.", "work_of_separation_J_per_m2": "The energy to part the interface into two relaxed slabs, with the film still strained.", "shortest_distance_across_A": "The shortest distance between an atom of the substrate and one of the film.", "interface_dipole_eV": "How far joining raises the film's levels against the substrate's, from where a common vacuum level puts them."}, "search": ["the learned potential PET-MAD, with D3's dispersion, relaxed 32 placings of 2 pairs of endings, and has a work of separation of 2.04 J/m² for this one", "AgCoO₂ ends, before relaxing and in one cell of its face, in O, Ag at 0.6 Å, Co₂O₂ at 1.2 Å, AgO at 1.9 Å", "RuAs₂ ends, before relaxing and in one cell of its face, in As, Ru at 0.8 Å, As at 1.7 Å"], "other_endings": ["in the same DFT with AgCoO₂ ending in AgO, Co₂O₂ at 1.3 Å, AgO at 1.9 Å, AgO at 2.5 Å, which ranks 0.25 J/m² behind: valence offset +0.50 eV, conduction offset −1.30 eV, dipole −0.56 eV and work of separation 1.56 J/m², with a bare ionisation energy of 6.89 eV for AgCoO₂ and Ru–O nearest across (its joined cell's furthest atom, of Ag, moved 1.48 Å; less sure, for next to no gap in the joined cell, states deep in a bare slab's gap, a rearranged joined cell and a rearranged bare slab)"], "bonding": "shortest distance across 2.06 Å (Ru–O, the film's atom first); contacts within 1.17 times their covalent radii and 0.7 Å of both atoms' shortest: Ru–O 2.2 per nm² at 2.06 Å, As–Co 2.2 per nm² at 2.31 Å, As–Ag 4.5 per nm² at 2.53–2.54 Å, Ru–Ag 4.5 per nm² at 2.92 Å", "structure": {"cell_A": [[2.853, 0.0, 0.0], [0.0, 15.733, 0.0], [0.0, 0.0, 61.44]], "symbols": "O Ag O Co Co O Ag O O Ag O Co Co O Ag O O Ag O Co Co O Ag O O Ag O Co Co O Ag O O Ag O Co Co O Ag O O Ag O Co Co O Ag O O Ag O Co Co O Ag O O Ag O Co Co O Ag O O Ag O Co Co O Ag O O Ag O Co Co O Ag O O Ag O Co Co O Ag O O Ag O Co Co O Ag O As Ru As As Ru As As Ru As As Ru As As Ru As As Ru As As Ru As As Ru As As Ru As As Ru As As Ru As As Ru As As Ru As As Ru As As Ru As As Ru As As Ru As As Ru As As Ru As As Ru As As Ru As As Ru As As Ru As As Ru As", "substrate_atoms": 96, "positions_from_the_learned_potential_A": [[2.85, 14.41, 6.65], [1.42, 2.05, 7.01], [2.85, 5.33, 7.7], [1.43, 14.37, 7.74], [1.42, 6.5, 7.84], [2.85, 7.74, 7.81], [1.42, 11.06, 8.26], [1.43, 0.35, 8.43], [2.85, 14.15, 9.03], [2.85, 3.61, 8.88], [1.43, 6.84, 9.64], [2.85, 0.19, 9.66], [2.85, 8.09, 9.64], [1.43, 9.32, 9.68], [2.85, 12.48, 10.26], [2.85, 2.0, 10.29], [1.43, 15.73, 10.89], [1.42, 5.14, 10.89], [0.0, 8.39, 11.53], [1.42, 1.77, 11.54], [1.43, 9.63, 11.55], [0.0, 10.88, 11.59], [1.42, 14.07, 12.18], [1.43, 3.54, 12.23], [2.85, 1.54, 12.79], [0.0, 6.73, 12.82], [1.43, 9.92, 13.43], [0.0, 3.32, 13.46], [0.0, 11.18, 13.46], [1.43, 12.45, 13.5], [2.85, 15.64, 14.11], [0.0, 5.1, 14.14], [1.43, 3.09, 14.71], [1.43, 8.29, 14.75], [0.0, 11.47, 15.35], [1.43, 4.87, 15.39], [1.43, 12.74, 15.39], [2.85, 14.0, 15.43], [1.43, 1.45, 16.03], [1.43, 6.65, 16.07], [2.85, 4.64, 16.63], [0.0, 9.84, 16.67], [1.43, 13.03, 17.27], [0.0, 6.42, 17.31], [-0.0, 14.29, 17.31], [1.43, 15.55, 17.35], [2.85, 3.01, 17.95], [0.0, 8.2, 17.99], [1.43, 6.19, 18.55], [1.43, 11.39, 18.59], [0.0, 14.58, 19.19], [1.43, 7.97, 19.23], [1.43, 0.11, 19.23], [2.85, 1.37, 19.27], [1.43, 4.56, 19.87], [1.43, 9.75, 19.91], [2.85, 7.74, 20.48], [0.0, 12.94, 20.51], [1.43, 0.4, 21.12], [-0.0, 9.53, 21.15], [0.0, 1.66, 21.15], [1.43, 2.92, 21.19], [2.85, 6.11, 21.8], [0.0, 11.31, 21.83], [1.43, 9.3, 22.4], [1.43, 14.49, 22.44], [0.0, 1.95, 23.04], [1.43, 11.08, 23.08], [1.43, 3.21, 23.08], [2.85, 4.47, 23.12], [1.43, 7.66, 23.72], [1.43, 12.86, 23.76], [0.0, 10.86, 24.32], [2.85, 0.36, 24.39], [1.43, 3.5, 24.96], [2.85, 12.65, 24.99], [2.85, 4.75, 24.99], [1.43, 6.0, 25.0], [0.0, 9.19, 25.6], [0.0, 14.43, 25.66], [1.43, 12.45, 26.24], [1.43, 1.99, 26.38], [0.0, 5.03, 26.87], [1.43, 14.23, 26.91], [1.43, 6.29, 26.88], [0.0, 7.52, 26.86], [1.43, 10.76, 27.43], [1.43, 0.29, 27.58], [0.0, 14.05, 28.12], [0.01, 3.69, 28.54], [1.43, 6.57, 28.73], [0.0, 0.02, 28.81], [0.0, 7.8, 28.77], [1.43, 9.08, 28.71], [2.85, 10.9, 29.84], [1.43, 15.71, 29.98], [1.43, 0.13, 54.79], [0.0, 1.88, 53.74], [1.43, 3.68, 53.0], [0.0, 1.07, 51.56], [1.43, 4.55, 50.71], [0.0, 2.81, 49.85], [1.43, 0.18, 48.44], [0.0, 1.94, 47.58], [1.43, 3.7, 46.72], [2.85, 1.08, 45.3], [1.43, 4.56, 44.44], [0.0, 2.8, 43.58], [1.43, 0.18, 42.16], [0.0, 1.94, 41.3], [1.43, 3.7, 40.44], [2.85, 1.08, 39.02], [1.43, 4.56, 38.16], [0.0, 2.8, 37.3], [1.43, 0.17, 35.87], [2.85, 1.93, 34.99], [1.43, 3.7, 34.13], [0.0, 1.02, 32.71], [1.43, 4.52, 31.92], [2.85, 2.8, 30.92], [1.43, 10.62, 54.79], [0.0, 12.36, 53.74], [1.43, 14.17, 53.0], [0.0, 11.56, 51.56], [1.43, 15.04, 50.71], [0.0, 13.3, 49.85], [1.43, 10.67, 48.44], [0.0, 12.43, 47.58], [1.43, 14.19, 46.72], [2.85, 11.57, 45.3], [1.43, 15.05, 44.44], [0.0, 13.29, 43.58], [1.43, 10.67, 42.16], [0.0, 12.43, 41.3], [1.43, 14.19, 40.44], [2.85, 11.57, 39.02], [1.43, 15.05, 38.16], [0.0, 13.29, 37.3], [1.43, 10.68, 35.92], [0.0, 12.43, 35.08], [1.43, 14.18, 34.16], [0.0, 11.56, 32.86], [1.43, 15.0, 31.86], [0.0, 13.15, 31.06], [1.43, 5.37, 54.79], [0.0, 7.12, 53.74], [1.43, 8.93, 53.0], [0.0, 6.32, 51.56], [1.43, 9.8, 50.71], [0.0, 8.05, 49.85], [1.43, 5.42, 48.44], [0.0, 7.18, 47.58], [1.43, 8.94, 46.72], [2.85, 6.32, 45.3], [1.43, 9.8, 44.44], [0.0, 8.04, 43.58], [1.43, 5.42, 42.16], [0.0, 7.18, 41.3], [1.43, 8.94, 40.44], [2.85, 6.32, 39.02], [1.43, 9.8, 38.16], [0.0, 8.04, 37.3], [1.43, 5.41, 35.88], [0.0, 7.17, 35.03], [1.43, 8.94, 34.22], [0.0, 6.29, 32.73], [1.43, 9.8, 32.05], [0.0, 8.08, 31.08]], "relaxed_positions_A": [[2.85, 14.41, 6.65], [1.42, 2.05, 7.01], [2.85, 5.33, 7.7], [1.43, 14.37, 7.74], [1.42, 6.5, 7.84], [2.85, 7.74, 7.81], [1.42, 11.06, 8.26], [1.43, 0.35, 8.43], [2.85, 14.15, 9.03], [2.85, 3.61, 8.88], [1.43, 6.84, 9.64], [2.85, 0.19, 9.66], [2.85, 8.09, 9.64], [1.43, 9.32, 9.68], [2.85, 12.48, 10.26], [2.85, 2.0, 10.29], [1.43, 15.73, 10.89], [1.42, 5.14, 10.89], [0.0, 8.39, 11.53], [1.42, 1.77, 11.54], [1.43, 9.63, 11.55], [0.0, 10.88, 11.59], [1.42, 14.07, 12.18], [1.43, 3.54, 12.23], [2.85, 1.54, 12.79], [0.0, 6.73, 12.82], [1.43, 9.92, 13.43], [0.0, 3.32, 13.46], [0.0, 11.18, 13.46], [1.43, 12.45, 13.5], [2.85, 15.64, 14.11], [0.0, 5.1, 14.14], [1.43, 3.09, 14.71], [1.43, 8.29, 14.75], [0.0, 11.47, 15.35], [1.43, 4.87, 15.39], [1.43, 12.74, 15.39], [2.85, 14.0, 15.43], [1.43, 1.45, 16.03], [1.43, 6.65, 16.07], [2.85, 4.64, 16.63], [0.0, 9.84, 16.67], [1.43, 13.03, 17.27], [0.0, 6.42, 17.31], [0.0, 14.29, 17.31], [1.43, 15.55, 17.35], [2.85, 3.01, 17.95], [0.0, 8.2, 17.99], [1.43, 6.19, 18.55], [1.43, 11.39, 18.59], [0.0, 14.58, 19.19], [1.43, 7.97, 19.23], [1.43, 0.11, 19.23], [2.85, 1.37, 19.27], [1.43, 4.56, 19.87], [1.43, 9.75, 19.91], [2.85, 7.74, 20.48], [0.0, 12.94, 20.51], [1.43, 0.4, 21.12], [0.0, 9.53, 21.15], [0.0, 1.66, 21.15], [1.43, 2.92, 21.19], [2.85, 6.11, 21.8], [0.0, 11.31, 21.83], [1.43, 9.3, 22.4], [1.43, 14.49, 22.44], [0.0, 1.95, 23.04], [1.43, 11.08, 23.08], [1.43, 3.21, 23.08], [2.85, 4.47, 23.12], [1.43, 7.66, 23.72], [1.43, 12.86, 23.76], [0.0, 10.86, 24.32], [2.85, 0.35, 24.4], [1.43, 3.5, 24.96], [2.85, 12.66, 25.0], [2.85, 4.75, 24.99], [1.43, 6.0, 25.01], [0.0, 9.18, 25.6], [0.0, 14.43, 25.68], [1.43, 12.45, 26.24], [1.43, 1.98, 26.39], [0.0, 5.02, 26.87], [1.43, 14.23, 26.94], [1.43, 6.28, 26.9], [0.0, 7.53, 26.91], [1.43, 10.75, 27.42], [1.43, 0.29, 27.59], [0.0, 14.04, 28.16], [0.0, 3.68, 28.54], [1.43, 6.52, 28.75], [0.0, 0.01, 28.83], [0.0, 7.77, 28.8], [1.43, 9.09, 28.73], [2.85, 10.87, 29.78], [1.43, 15.69, 29.99], [1.43, 0.08, 54.83], [0.01, 1.83, 53.78], [1.43, 3.64, 53.04], [0.0, 1.02, 51.6], [1.43, 4.51, 50.75], [0.01, 2.76, 49.89], [1.43, 0.13, 48.48], [0.0, 1.89, 47.62], [1.43, 3.65, 46.77], [2.85, 1.03, 45.34], [1.43, 4.51, 44.48], [0.0, 2.75, 43.62], [1.43, 0.13, 42.2], [0.0, 1.89, 41.34], [1.43, 3.65, 40.49], [2.85, 1.03, 39.06], [1.43, 4.51, 38.21], [0.0, 2.75, 37.34], [1.43, 0.13, 35.9], [2.85, 1.88, 35.01], [1.43, 3.64, 34.16], [0.0, 0.97, 32.68], [1.43, 4.47, 31.98], [2.85, 2.77, 30.9], [1.43, 10.57, 54.83], [0.01, 12.32, 53.78], [1.43, 14.12, 53.04], [0.0, 11.51, 51.6], [1.43, 15.0, 50.75], [0.01, 13.25, 49.89], [1.43, 10.62, 48.48], [0.0, 12.38, 47.62], [1.43, 14.14, 46.77], [2.85, 11.52, 45.34], [1.43, 15.0, 44.48], [0.0, 13.24, 43.62], [1.43, 10.62, 42.2], [0.0, 12.38, 41.34], [1.43, 14.14, 40.49], [2.85, 11.52, 39.06], [1.43, 15.0, 38.21], [0.0, 13.24, 37.34], [1.43, 10.65, 35.95], [0.0, 12.39, 35.11], [1.43, 14.14, 34.18], [0.0, 11.53, 32.88], [1.43, 14.92, 31.89], [0.0, 13.08, 31.03], [1.43, 5.33, 54.83], [0.01, 7.07, 53.78], [1.43, 8.88, 53.04], [0.0, 6.27, 51.6], [1.43, 9.75, 50.75], [0.01, 8.01, 49.89], [1.43, 5.38, 48.48], [0.0, 7.14, 47.62], [1.43, 8.9, 46.77], [2.85, 6.28, 45.34], [1.43, 9.76, 44.48], [0.0, 8.0, 43.62], [1.43, 5.38, 42.2], [0.0, 7.14, 41.34], [1.43, 8.9, 40.49], [2.85, 6.28, 39.06], [1.43, 9.76, 38.21], [0.0, 8.0, 37.34], [1.43, 5.37, 35.91], [0.0, 7.13, 35.06], [1.43, 8.9, 34.26], [0.0, 6.25, 32.76], [1.43, 9.75, 32.08], [0.0, 8.02, 31.09]], "largest_force_eV_per_A": 0.028}, "notes_on_the_results": {"warnings": ["The slab of AgCoO₂ carries a field, by which its levels are put 0.17 eV higher at the interface than in its middle. The values are less sure for that.", "Alone, the slab of AgCoO₂ has states deep in its gap, as a face that isn't fully reconstructed does. Its bare levels, the dipole and the work may therefore be far from a real surface's, and so may the line-up where the crystals hardly bond.", "The joined cell has rearranged, moving an atom of Ag in AgCoO₂ by 1.5 Å, and another search could end elsewhere."]}, "run_times": ["structure search with the learned potential PET-MAD and D3 (168 atoms): 387 s on 16 vCPUs (AMD EPYC).", "r²SCAN+rVV10 potentials and edges of a bulk crystal in our DFT code, 2 runs (6 to 8 atoms): 4 to 9 s each on 16 vCPUs (AMD EPYC).", "HSE06 band edges of a bulk crystal in our DFT code, 2 runs (6 to 8 atoms): 8 to 9 s each on 16 vCPUs (AMD EPYC).", "r²SCAN+rVV10 relaxation of a slab in our DFT code, 5 runs (72 to 168 atoms): 209 to 1,028 s each on 16 vCPUs (AMD EPYC).", "r²SCAN+rVV10 single point of a slab in our DFT code, 5 runs (72 to 168 atoms): 100 to 493 s each on 16 vCPUs (AMD EPYC, Intel Xeon)."]}